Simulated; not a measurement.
{"property": "local vibrational modes of a defect", "host": "α-quartz SiO₂", "formula": "SiO2", "defect": "As on a site of Si paired with F on a site of O", "symbol": "As_Si–F_O", "charge": "0", "space_group_of_the_host": "P3_221", "series": ["Local modes of F on a site of O paired with another defect, in α-quartz SiO₂", "Local modes of As_Si–F_O in α-quartz SiO₂, by charge", "Local modes of As_Si–F_O(0) across hosts"], "method": "Every value is calculated by DFT, and not measured, in the plane-wave PAW program VASP 6.6.1, and is in the meta-GGA r²SCAN unless it's under another method's name. The cell has 72 sites, on the lattice of r²SCAN in our DFT code, with one mean-value k-point, a cutoff of 500 eV and the PAW files As_GW, F_GW_new, O_GW_new and Si. Each run began with a rough one in PBEsol. The form and spin that it starts from were the lowest at this charge in HSE06, in a search of many sites, shapes and spins in our DFT code, on an earlier build, in which this charge is stable for some Fermi levels. That leaves out states whose carrier spreads into the host's bands. Such a search misses a lower form in about 4% of cases. r²SCAN relaxed that start, and moved the light atom (F#1) by ±0.02 Å along three axes. The other force constants began as the perfect supercell's in r²SCAN, with guessed springs for new bonds. Those that a local mode needs were then calculated, by further moves along it, until at least 95% of it lay along calculated moves. That analysis is by our own code. To compare methods, the screened hybrid HSE06 and the GGAs PBEsol and RPBE were each set to relax the defect in that cell, and to move it there along the highest of those modes, up to three (only the highest of a degenerate set), allowing for a small change in their shape. All keep that one lattice. Each method's own would change its values. There is no dispersion term, spin–orbit coupling, temperature or zero-point expansion of the lattice.", "lab_check": "For modes of heavier atoms, r²SCAN passed a check against 45 measured lines in semiconductors, with none in an oxide. It found no mode for one. Its harmonic values of the rest were 2.0% off on average and 9% at worst, and its changes between defects in one host were 8% off, with the right sign in 269 of the 270 that were over 3%. HSE06 was about 2% off, and PBEsol and RPBE 3 to 4% too low. Over both H and heavier atoms, 45 isotope shifts were 4.6% off. Most of the measured lines were read in abstracts, reviews and tables, and no mode in a gap of the host's bands was among them.", "known_error": "In 95 defects in oxides, nitrides and other crystals with wide gaps, a cell of about twice this size changed local modes by 0.5% on average and 2.6% at most, but for one that relaxed otherwise. A 2×2×2 k-mesh changed those of about 120 defects by 0.2% on average and 3% at most. Harder PAW files at 950 eV changed 115 defects' modes by 0.5% on average and 7% at most. Moving every atom changed three defects' by at most 0.2%. A mode near a band's edge can count as local in one cell and not in another, and one can be missed if it's weakly localised, above all in a gap, or if it lies mostly on a displaced neighbour. Under 1,000 cm⁻¹ HSE06's values, which come from its forces, are now and then rough. ", "definitions": "A local mode here lies outside the perfect crystal's phonon bands (over 1% above their top, or in a gap and 2.5% clear of them), and has at least 30% of its kinetic energy on the light atoms and their neighbours. The defect's other atoms may have modes of their own, which are given apart, and only where they were calculated and lie over 2% above the bands. The point group is that of the atoms within about 3 Å of the defect, to 0.05 Å. Modes that it makes degenerate are given as one, at their mean, since the cell's shape and its k-points can split them, and can lower the point group too. Wavenumbers are harmonic unless they're called anharmonic, and are for each element's commonest isotope. Whether a mode shows in infrared absorption or Raman scattering isn't calculated. A light atom's force constants and own wavenumbers are with every other atom held, along its three principal axes, and aren't lines of a spectrum. Its quartiles are those of the wavenumbers among which its kinetic energy along that axis is shared once all atoms move. Inside the host's bands these are rough, since they rest mostly on the perfect crystal's force constants, and are no sharp lines. A small v is a vacancy.", "structure_in_r²SCAN": {"shape": "One As lies between the sites, with 3 O at 1.75 to 1.79 Å. One F lies 0.34 Å from a 2-fold site of O, with 1 Si at 1.57 Å. A 4-fold site of Si is empty, 1.42 Å from the As and 1.86 Å from the F. Those two atoms are 3.27 Å apart.", "point_group": "C1", "atoms_Å": {"F#1": "0.000 0.000 0.000", "Si#2": "-1.065 0.389 -1.091", "As#3": "0.463 -2.908 1.424"}, "largest_force_left_eV/Å": 0.003}, "electrons_in_r²SCAN": {"net_spin_μB": 0, "least_gap_within_one_spin_at_the_k_point_eV": 5.91, "energies_of_other_net_spins_above_it_unrelaxed_eV": {"2 μB": 5.36}}, "top_of_the_host's_phonon_bands_in_r²SCAN": "1226 cm⁻¹, from the force constants of a perfect cell of 144 sites. Those lack the long-range field of the longest longitudinal optical waves, which may lie higher, or in a gap. Without that field a gap among the optical bands can also close, and a mode in it then isn't listed.", "local_modes": [{"r²SCAN_wavenumber_cm⁻¹": 946, "degeneracy": 1, "lies": "in the gap between the host's phonon bands, from 861 to 1062 cm⁻¹", "motion": "It mainly stretches Si#2–F#1.", "shares_of_its_kinetic_energy": {"F#1": 0.43, "Si#2": 0.39}, "moves_for_a_longest_of_1": {"F#1": "0.67 -0.26 0.70", "Si#2": "-0.53 0.20 -0.53"}, "changes_of_bonds_with_those_moves": {"F#1–Si#2": 1.78}, "direction_of_F#1's_move": "46° from the c axis", "isotopes_in_r²SCAN": [{"change": "³⁰Si in place of ²⁸Si at Si#2", "no_value": "It then mixes with other modes, or no longer counts as local."}], "by_method_cm⁻¹": {"r²SCAN": 946, "HSE06": 961, "PBEsol": 928, "RPBE": 915, "r²SCAN with harder PAW files at 950 eV": 949}, "methods'_range_as_%_of_their_mean": 4.8}], "light_atoms_in_r²SCAN": [{"atom": "F#1", "neighbours_Å": {"Si#2": 1.573}, "principal_axes": [{"axis": "-0.66 0.28 -0.70", "force_constant_eV/Å²": 37.5, "own_wavenumber_cm⁻¹": 732, "quartiles_cm⁻¹": [360, 750, 950]}, {"axis": "0.73 0.46 -0.50", "force_constant_eV/Å²": 4.05, "own_wavenumber_cm⁻¹": 241, "quartiles_cm⁻¹": [130, 190, 300]}, {"axis": "-0.18 0.84 0.51", "force_constant_eV/Å²": 3.49, "own_wavenumber_cm⁻¹": 224, "quartiles_cm⁻¹": [120, 150, 250]}]}], "bonds_by_method_Å": {"F#1–Si#2": {"r²SCAN": 1.573, "HSE06": 1.569, "PBEsol": 1.581, "RPBE": 1.589, "r²SCAN with harder PAW files at 950 eV": 1.575}}, "host_crystal": {"primitive_cell_Å": ["4.9192 0.0000 0.0000", "-2.4596 4.2602 0.0000", "0.0000 0.0000 5.4160"], "supercell_matrices": {"72 sites": [[-1, -2, -1], [1, 2, -1], [2, 0, -1]]}}, "run_times": ["r²SCAN relaxation, force constants and local modes, in VASP, in the small cell (72 atoms): 1,781 s on 16 vCPUs (AMD EPYC).", "HSE06 relaxation and displacements, in VASP, in the small cell (72 atoms): 2,613 s on 16 vCPUs (AMD EPYC).", "PBEsol relaxation and displacements, in VASP, in the small cell (72 atoms): 395 s on 16 vCPUs (AMD EPYC).", "RPBE relaxation and displacements, in VASP, in the small cell (72 atoms): 337 s on 16 vCPUs (AMD EPYC).", "r²SCAN relaxation and displacements, in VASP, in the small cell, with harder PAW files at 950 eV (72 atoms): 4,396 s on 16 vCPUs (AMD EPYC).", "r²SCAN single point at another spin, in VASP, in the small cell (72 atoms): 67 s on 16 vCPUs (Intel Xeon)."]}